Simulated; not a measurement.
{"reaction": "Co(EtCp)2 + HI → Co(EtCp)I + EtCpH", "what": "Protolysis in the gas: the I of HI takes the place of EtCp on Co, and that leaves with its H.", "abbreviations": {"EtCpH": "1-ethylcyclopentadiene, C7H10", "EtCp": "ethylcyclopentadienyl, C7H9"}, "about": "One reaction of two uncharged molecules in the gas. The first is a precursor for atomic layer or chemical vapour deposition, a fragment of one or the product of its earlier exchanges, and the other a co-reactant, etchant, by-product or radical that it may meet. Such reactions run where doses overlap, and are only analogues of those on a surface. The reaction was listed by rule, so the same pair may react faster in another way, and its molecules may never have been made. Each is taken as a monomer, though some, such as BH3 and many of Al's, dimerise. Formulas show which atoms are joined, and no multiple bonds.", "method": {"program": "PySCF 2.15.1, in Gaussian basis sets with density fitting. Elements beyond Kr have scalar-relativistic core potentials, and lighter ones no relativity.", "search": "The learned potential OrbMol-v2 searched each molecule's shapes, conformers and spins. It sought the path from random guesses with the bonds half made, and by drawing the free molecules together, and followed each saddle down on both sides. Isomers of one complex are taken to interconvert freely.", "structures": "The lowest few forms of each molecule and the lowest path's saddles were relaxed in ωB97X-D3(BJ), in def2-TZVP with def2-SVP on C and H. So were that path's intermediates, and the reactants' complex and the deepest one where the potential binds them by over 34 kJ/mol, in one whole spin. That functional also gave the harmonic vibrations (by finite differences), the dipoles, the Mayer bond orders and the Hirshfeld charges, whose free atoms are spherical, spin-restricted Hartree–Fock ones.", "energies": "Single points on those structures in def2-TZVPD, with no counterpoise correction. ωB97M-V is the main method, and each molecule has the spin that is lowest in it. Open shells are unrestricted, and so is a singlet saddle, pair's complex or molecule with a partly filled d shell, where ωB97X-D3(BJ) finds that lower. Those states were tested for stability only in that functional, from which the others start. The d⁰ molecules of Cr, Ru and Os were tested too, unless a doubt says otherwise, but are taken as open shells only where all four functionals prefer that by 8 kJ/mol or more, since exact exchange favours it. Other singlet molecules are restricted and untested. r²SCAN has no exact exchange, and usually puts barriers too low. Spin–orbit coupling is left out, but for the levels of free O, OH and halogen atoms, which are from separate first-order PBE0 runs in our DFT code.", "thermal_terms": "Ideal gases at 1 bar, of rigid rotors with unscaled harmonic vibrations, each in one conformer. The entropy of modes under about 100 cm⁻¹ is damped by Grimme's formula. All the methods share these terms.", "rates": "Transition-state theory from the free reactants over each saddle, with Eckart's tunnelling. That is in series with their meeting, as hard spheres 5 Å across, and with the products' parting, by detailed balance with such a meeting (or for a single product, with its falling apart at kT/h). They're forward rates, in the limit of high pressure, with any complex in a steady state. An error of 10 kJ/mol changes one eightfold at 300 °C. The shared entropies' error can be tenfold too, and isn't in the spread."}, "known_errors": ["Against measurements on small molecules, ωB97M-V missed three of our five marks. Its reaction enthalpies are off by 7 kJ/mol on average (8%) in 27 cases with no transition metal, which passed, and by 20 (24%) in 14 with one, which missed. Its 16 rates of abstraction are off threefold on average, which passed. Its 12 other rates are off twentyfold, and their changes between like cases by 106%, which missed. The worst are its only two of transition metals: Ti(NMe2)4 with NH3 is ten million times too slow, for no known reason, and Fe(CO)4 with H2, which changes spin, 20,000 times too fast. Its 20 activation energies are off by 7 kJ/mol (42%), which missed. In that order CCSD(T), which lacks that Ti case, is off by 6%, 16%, elevenfold, eightfold and 21%. Four more cases have no calculated rate. Nearly all the rates are of silanes and germanes, and none is of Mo, W, Ru, Rh or Ir, nor of an exchange between centres, a silylation, an addition to an oxo or a transfer of O.", "In 47 random cases with a rate, most of them small, a separate search from other random starts gave one over ten times higher in 1 (2%), by 300,000 times, and over ten times lower in 2.", "DFT refines only the potential's lowest saddle for a stage, unless that fails. "], "molecules": {"Co(EtCp)2": {"spin": "doublet", "other_spins_over_it_kJ_mol": {"quartet": {"ωB97M-V": 13.8, "PW6B95-D3(BJ)": 22.4, "PBE0-D3(BJ)": 17.1, "r²SCAN-D4": 60.4}}, "reacting_bonds": ["Co–C 2.08 Å, order 0.49; summed over that group's 5 donor atoms, 2.16"], "charges_e": ["Co +0.11"], "dipole_D": 0.55, "symmetry_number": 2}, "HI": {"spin": "singlet", "reacting_bonds": ["H–I 1.61 Å, order 0.99"], "dipole_D": 0.51, "symmetry_number": 1}, "Co(EtCp)I": {"spin": "quartet", "reacting_bonds": ["Co–I 2.44 Å, order 1.11"], "charges_e": ["Co +0.26"], "dipole_D": 3.87, "symmetry_number": 1}, "EtCpH": {"spin": "singlet", "reacting_bonds": ["H–C 1.11 Å, order 0.92"], "dipole_D": 0.76, "symmetry_number": 1}}, "reaction_enthalpy_at_298_K_kJ_mol": {"ωB97M-V": -20.1, "PW6B95-D3(BJ)": -10.2, "PBE0-D3(BJ)": -26.1, "r²SCAN-D4": 25.6, "range": "51.7 kJ/mol, 252% of their mean size", "signs": "differ"}, "of_which_zero_point_kJ_mol": 10.3, "reaction_entropy_at_298_K_J_mol_K": 79.6, "ωB97M-V_reaction_free_energy_at_1_bar_kJ_mol": {"100 °C": -49.2, "200 °C": -56.0, "300 °C": -62.4, "400 °C": -68.4}, "paths": [{"whole_spin": "doublet", "tries": 248, "path": "The lowest found. A lower one may exist.", "stages": [{"saddle_between": "the reactants' complex and an intermediate that of the reacting bonds has only the old Co–C and the new H–C, by descents on the potential, whose saddle is like this one", "imaginary_mode_cm-1": "1079i", "enthalpy_over_the_free_reactants_at_298_K_kJ_mol": {"ωB97M-V": 51.9, "PW6B95-D3(BJ)": 37.9, "PBE0-D3(BJ)": 22.7, "r²SCAN-D4": 9.8, "range": "42.1 kJ/mol, 138% of their mean size", "signs": "agree"}, "of_which_zero_point_kJ_mol": 3.4, "entropy_at_298_K_J_mol_K": -153.6, "parting": ["Co–C 2.07 Å, order 0.46; summed over that group's 5 donor atoms, 2.13", "H–I 1.95 Å, order 0.55"], "forming": ["Co–I 3.99 Å, order 0.07", "H–C 1.40 Å, order 0.40"], "charge_on_the_first_reactants_atoms_e": 0.33, "spin_on_them": 0.93, "structure_Å": "Co 0.00 0.00 0.00; C 1.38 -1.12 -3.41; H 1.82 -0.21 -2.96; H 2.17 -1.62 -4.00; H 0.60 -0.80 -4.12; C 0.82 -2.05 -2.35; H 1.63 -2.43 -1.70; H 0.39 -2.94 -2.83; C -0.25 -1.45 -1.47; C -1.10 -0.35 -1.80; H -1.04 0.28 -2.69; C -1.96 -0.13 -0.70; H -2.69 0.67 -0.60; C -1.71 -1.16 0.29; H -2.19 -1.26 1.25; C -0.68 -1.98 -0.21; H -0.23 -2.82 0.32; C 3.19 -1.87 0.79; H 4.06 -2.47 0.50; H 2.28 -2.43 0.52; H 3.19 -1.77 1.88; C 3.21 -0.51 0.10; H 3.28 -0.63 -1.00; H 4.12 0.04 0.40; C 2.03 0.37 0.41; C 1.50 1.37 -0.43; H 1.82 1.58 -1.45; C 0.42 2.02 0.27; H -0.22 2.79 -0.15; C 0.29 1.42 1.53; H -0.45 1.67 2.29; C 1.34 0.41 1.71; H 1.90 0.32 2.64; I 0.10 -2.16 3.35; H 0.73 -0.77 2.14"}, {"saddle_between": "an intermediate that of the reacting bonds has only the old Co–C and the new H–C and the products' complex, by descents on the potential, whose saddle is like this one", "imaginary_mode_cm-1": "54i", "enthalpy_over_the_free_reactants_at_298_K_kJ_mol": {"ωB97M-V": 46.3, "PW6B95-D3(BJ)": 40.7, "PBE0-D3(BJ)": 31.1, "r²SCAN-D4": 14.4, "range": "31.9 kJ/mol, 96% of their mean size", "signs": "agree"}, "of_which_zero_point_kJ_mol": 20.1, "entropy_at_298_K_J_mol_K": -160.1, "parting": ["Co–C 2.02 Å, order 0.49; summed over that group's 5 donor atoms, 1.99", "H–I 2.68 Å, order 0.08"], "forming": ["Co–I 3.80 Å, order 0.16", "H–C 1.10 Å, order 0.86"], "charge_on_the_first_reactants_atoms_e": 0.54, "spin_on_them": 0.96, "structure_Å": "Co 0.00 0.00 0.00; C -3.06 -1.01 -1.49; H -3.89 -1.55 -1.98; H -3.27 0.07 -1.57; H -2.14 -1.24 -2.06; C -2.90 -1.47 -0.04; H -3.85 -1.36 0.50; H -2.63 -2.53 -0.03; C -1.85 -0.71 0.72; C -0.78 -1.25 1.49; H -0.54 -2.31 1.55; C -0.06 -0.16 2.09; H 0.83 -0.27 2.72; C -0.68 1.06 1.73; H -0.37 2.06 2.01; C -1.74 0.72 0.82; H -2.39 1.43 0.31; C 3.18 -1.72 0.80; H 2.26 -2.08 1.27; H 3.96 -2.48 0.95; H 3.51 -0.80 1.32; C 2.94 -1.49 -0.69; H 3.89 -1.21 -1.20; H 2.57 -2.42 -1.15; C 1.96 -0.40 -0.99; C 1.05 -0.42 -2.21; H 1.65 -0.25 -3.13; C 0.15 0.77 -1.92; H -0.71 1.05 -2.53; C 0.77 1.59 -0.98; H 0.46 2.60 -0.69; C 1.87 0.85 -0.38; H 2.48 1.20 0.44; I -0.04 -3.66 -1.03; H 0.53 -1.39 -2.31"}], "lowest_complexes_found": [{"what": "the products' complex", "enthalpy_over_the_free_reactants_at_298_K_kJ_mol": {"ωB97M-V": -53.3, "PW6B95-D3(BJ)": -46.3, "PBE0-D3(BJ)": -62.1, "r²SCAN-D4": -63.7, "range": "17.4 kJ/mol, 31% of their mean size", "signs": "agree"}, "entropy_at_298_K_J_mol_K": -141.6, "parting": ["Co–C 2.11 Å, order 0.54; summed over that group's 5 donor atoms, 1.06", "H–I 5.24 Å, order 0.00"], "forming": ["Co–I 2.50 Å, order 0.95", "H–C 1.10 Å, order 0.92"], "charge_on_the_first_reactants_atoms_e": 0.22, "spin_on_them": 0.99}, {"what": "an intermediate that of the reacting bonds has only the old Co–C and the new H–C", "enthalpy_over_the_free_reactants_at_298_K_kJ_mol": {"ωB97M-V": 43.4, "PW6B95-D3(BJ)": 39.9, "PBE0-D3(BJ)": 24.4, "r²SCAN-D4": 11.5, "range": "31.9 kJ/mol, 107% of their mean size", "signs": "agree"}, "entropy_at_298_K_J_mol_K": -145.6, "parting": ["Co–C 2.05 Å, order 0.47; summed over that group's 5 donor atoms, 2.03", "H–I 2.56 Å, order 0.18"], "forming": ["Co–I 4.26 Å, order 0.04", "H–C 1.13 Å, order 0.81"], "charge_on_the_first_reactants_atoms_e": 0.57, "spin_on_them": 0.98}]}, {"whole_spin": "quartet", "tries": 200, "path": "The lowest found. A lower one may exist.", "stages": [{"imaginary_mode_cm-1": "90i", "enthalpy_over_the_free_reactants_at_298_K_kJ_mol": {"ωB97M-V": 63.4, "PW6B95-D3(BJ)": 62.6, "PBE0-D3(BJ)": 42.0, "r²SCAN-D4": 86.3, "range": "44.3 kJ/mol, 70% of their mean size", "signs": "agree"}, "of_which_zero_point_kJ_mol": 0.7, "entropy_at_298_K_J_mol_K": -129.5, "parting": ["Co–C 2.17 Å, order 0.44; summed over that group's 5 donor atoms, 1.24", "H–I 1.67 Å, order 0.79"], "forming": ["Co–I 3.24 Å, order 0.20", "H–C 1.80 Å, order 0.14"], "charge_on_the_first_reactants_atoms_e": 0.02, "spin_on_them": 2.97, "structure_Å": "Co 0.00 0.00 0.00; C 1.52 -2.45 -2.50; H 1.99 -1.50 -2.18; H 2.32 -3.17 -2.71; H 0.99 -2.25 -3.44; C 0.57 -2.98 -1.42; H 1.15 -3.28 -0.53; H 0.08 -3.90 -1.79; C -0.49 -1.99 -1.00; C -0.97 -0.89 -1.77; H -0.66 -0.63 -2.78; C -1.96 -0.20 -0.99; H -2.52 0.67 -1.31; C -2.08 -0.88 0.25; H -2.74 -0.60 1.07; C -1.18 -1.98 0.24; H -1.00 -2.67 1.07; C 4.35 -1.05 -0.17; H 5.21 -1.19 -0.84; H 3.61 -1.82 -0.41; H 4.69 -1.22 0.86; C 3.76 0.35 -0.32; H 3.44 0.51 -1.37; H 4.54 1.11 -0.14; C 2.60 0.64 0.59; C 2.11 1.93 0.93; H 2.59 2.88 0.67; C 0.98 1.79 1.78; H 0.39 2.60 2.21; C 0.76 0.41 1.99; H 0.06 -0.03 2.71; C 1.77 -0.31 1.24; H 1.95 -1.39 1.30; I 0.59 2.34 -2.17; H 1.32 2.17 -0.67"}]}], "rates": {"whole_spin": "quartet", "°C": [100, 200, 300, 400], "log10_rate_constant_cm3_per_molecule_and_s": {"ωB97M-V": [-22.2, -20.3, -19.1, -18.2], "PW6B95-D3(BJ)": [-22.1, -20.2, -19.0, -18.1], "PBE0-D3(BJ)": [-19.2, -17.9, -17.1, -16.5], "r²SCAN-D4": [-25.4, -22.8, -21.1, -19.9], "range": [6.2, 4.9, 4.0, 3.4]}, "ωB97M-V_log10_chance_per_collision": [-12.6, -10.7, -9.5, -8.7], "ωB97M-V_limited_at_300_°C_by": "a saddle", "ωB97M-V_tunnelling_factor_at_the_highest_saddle": [1.0, 1.0, 1.0, 1.0]}, "doubts": ["Some of these results are doubtful; see the notes after them."], "notes_on_the_results": {"doubts": ["The rate is the quartet path's, which the reactants in their lowest spins can reach only by a change of spin. That crossing wasn't calculated, and can make it far slower."]}, "run_times": ["search over shapes, conformers and spins, with the learned potential OrbMol-v2 (33 atoms): 531 s on 16 vCPUs (AMD EPYC).", "ωB97X-D3(BJ) relaxations and vibrations, and single points in four functionals, in PySCF (33 atoms): 18,041 s on 16 vCPUs (AMD EPYC).", "search over shapes, conformers and spins, with the learned potential OrbMol-v2, 3 runs (2 to 18 atoms): 7 to 164 s each on 4 vCPUs (AMD EPYC, Intel Xeon).", "ωB97X-D3(BJ) relaxations and vibrations, and single points in four functionals, in PySCF, 2 runs (2 to 17 atoms): 11 to 633 s each on 4 vCPUs (AMD EPYC).", "ωB97X-D3(BJ) relaxations and vibrations, and single points in four functionals, in PySCF (18 atoms): 8,785 s on 8 vCPUs (Intel Xeon).", "search for a reaction's path, with the learned potential OrbMol-v2, 4 runs (35 atoms): 2,310 to 3,231 s each on 16 vCPUs (AMD EPYC).", "ωB97X-D3(BJ) saddle search and vibrations, and single points in four functionals, in PySCF, 3 runs (35 atoms): 8,777 to 14,961 s each on 16 vCPUs (AMD EPYC).", "ωB97X-D3(BJ) relaxation of a complex, its vibrations, and single points in four functionals, in PySCF, 2 runs (35 atoms): 13,253 to 16,655 s each on 16 vCPUs (AMD EPYC)."]}